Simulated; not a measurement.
{"formula": "Mg3Zr2In3", "space_group": "Pmmm", "property": "plasma frequency and Fermi velocity", "method": {"name": "r²SCAN", "program": "The DFT code and BoltzTraP2 26.3.1", "known_error": "In our tests on 28 metals, its plasma frequencies missed the measured ones by 13% in the median and were mostly too high, most of all in the magnets Fe and FeSn, at 1.7 and 2.6 times the measured."}, "notes": ["BoltzTraP2 interpolated the bands from 1397 irreducible k-points. The sums over the Fermi surface are at 300 K, without spin–orbit coupling. The plasma frequency is Drude's, unscreened. All electrons are taken to have one mean free path λ, which isn't calculated. Correlations that make electrons heavier are left out."], "caution": "The crystal's structure or ground state is in some doubt; see the notes after the results.", "structure": {"cell": {"a": 4.319, "b": 4.419, "c": 8.97}, "sites": [["Mg", "1a", 0, 0, 0], ["Mg", "1c", 0, 0, 0.5], ["Mg", "1f", 0.5, 0.5, 0], ["Zr", "2r", 0, 0.5, 0.2562], ["In", "1h", 0.5, 0.5, 0.5], ["In", "2s", 0.5, 0, 0.2408]], "relaxed_in": "r²SCAN", "starting_structure": "a guess, made by putting other elements into another crystal's structure, and relaxing or resizing it with learned potentials"}, "values": {"plasma_frequency_eV": 4.08, "rms_fermi_velocity_1e5_m_per_s": 6.38, "resistivity_times_mean_free_path_1e-16_ohm_m2": 20.3, "lowest_plasma_frequency_eV": 3.69, "highest_plasma_frequency_eV": 4.39, "resistivity_times_mean_free_path_along_best_axis_1e-16_ohm_m2": 18.6, "resistivity_times_mean_free_path_along_worst_axis_1e-16_ohm_m2": 24.1}, "ground_state": {"method": "r²SCAN", "program": "dft", "energy_above_hull_meV_per_atom": 0, "magnetic_order": "none"}, "notes_on_the_results": {"notes": ["The plasma frequency is 4.39 eV along a, 4.13 along b and 3.69 along c, with a root mean square of 4.08. On their own k-mesh, these sums have 0.34 states per eV and atom at the Fermi level.", "The resistivity times λ is 18.6 × 10⁻¹⁶ Ω m² along a, 19.1 along b and 24.1 along c, with a harmonic mean of 20.3.", "The remaining notes are on the crystal's structure and ground state.", "Learned potentials relaxed some other structures of this formula and put them higher, and DFT didn't calculate them, so one may still be lower."]}, "run_times": {"this_property": ["r²SCAN single point with band energies (8 atoms, 294 k-points, bands at 92 k-points): 15 s on 4 vCPUs (AMD EPYC).", "r²SCAN single point with band energies, 6 runs (8 atoms, 294 k-points): from 8 s (bands at 216 k-points) to 22 s (bands at 1,397 k-points) on 16 vCPUs (AMD EPYC), summing to 76 s.", "BoltzTraP2, band interpolation and Boltzmann transport, 4 runs (8 atoms, 5 bands): from 6 s (92 irreducible k-points) to 15 s (1,397 irreducible k-points) on 4 vCPUs (AMD EPYC), summing to 35 s.", "Together these used 24 vCPU-minutes."]}}